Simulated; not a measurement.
{"material": "amorphous Al₇₁Si₂₀Ti₉ oxide", "family": "silicate, aluminate and oxynitride glasses", "design": {"Al": 71, "Mg": 0, "Sr": 0, "La": 0, "Y": 0, "Sc": 0, "Ta": 0, "Ti": 9, "nitrogen": 0}, "nominal_atomic_percent": {"Al": 26.84, "Si": 7.56, "Ti": 3.4, "O": 62.19}, "method": "One small cell of this glass, which a learned potential quenched from the melt. r²SCAN in the DFT code relaxed the atoms without spin, in a cell whose volume the potential had set, and HSE06 was run on the result. A gap lies between a cell's highest filled and lowest empty levels at Γ, so tail and defect states count. The formation energy is from the elements' crystals and O₂ and N₂ molecules, with no correction. The quench is many orders of magnitude faster than any real melt's, and the glass has no hydrogen or pores, so a deposited film may be denser or lighter. This composition may crystallise or unmix when it is really melted.", "check_against_measurements": "None of these values has been checked against measurements.", "atoms_in_the_cell": {"Al": 22, "O": 51, "Si": 6, "Ti": 3}, "shows_crystalline_order": false, "formation_energy_ev_per_atom": -3.089, "r2scan_gap_ev": 3.894, "hse06_gap_ev": 5.327, "relaxation": {"converged": true, "steps": 6, "energy_change_ev": -0.103, "largest_force_left_ev_per_angstrom": 0.033}, "structure_from_the_learned_potential": {"cubic_cell_side_angstrom": 10.006, "positions_angstrom": {"Al": [[2.6, 6.431, 2.923], [7.102, 4.006, 7.881], [5.572, 7.716, 3.822], [8.16, 2.097, 6.385], [5.281, 1.61, 8.282], [5.542, 3.511, 0.731], [4.219, 2.3, 5.738], [3.194, 6.784, 9.663], [7.355, 2.798, 3.198], [0.876, 7.901, 7.633], [4.443, 3.731, 3.275], [6.42, 0.52, 0.994], [3.023, 4.222, 7.798], [0.107, 4.687, 6.645], [1.423, 1.122, 0.026], [7.335, 7.217, 6.778], [9.387, 9.611, 5.534], [9.709, 6.628, 4.455], [6.46, 6.197, 9.205], [0.222, 4.151, 3.177], [2.242, 1.492, 4.0], [2.294, 8.519, 4.841]], "O": [[2.719, 5.022, 9.463], [5.994, 4.371, 9.286], [9.078, 6.083, 2.88], [7.448, 9.812, 9.806], [9.572, 0.051, 3.845], [3.821, 2.216, 3.849], [0.917, 8.853, 6.064], [1.597, 4.933, 2.103], [7.377, 5.806, 0.664], [4.077, 2.818, 7.583], [6.019, 3.631, 2.461], [1.432, 3.547, 7.199], [9.978, 0.82, 0.954], [2.874, 7.221, 1.309], [9.88, 1.43, 6.322], [6.839, 2.29, 7.671], [1.712, 2.811, 0.398], [8.595, 7.618, 5.518], [2.424, 9.823, 3.604], [8.803, 7.919, 0.999], [1.584, 1.103, 8.315], [0.418, 6.261, 7.234], [0.978, 2.466, 3.35], [2.467, 7.81, 8.462], [7.626, 7.508, 8.594], [2.547, 0.057, 0.806], [0.113, 4.885, 4.854], [3.799, 7.747, 3.503], [7.579, 2.621, 4.856], [2.433, 1.659, 5.788], [5.265, 0.991, 6.191], [6.077, 8.502, 6.813], [5.041, 3.841, 5.197], [4.526, 0.025, 8.47], [8.872, 3.302, 2.475], [1.373, 7.167, 4.026], [6.722, 7.257, 2.655], [5.604, 1.882, 0.098], [6.036, 9.297, 4.323], [4.854, 7.024, 9.094], [3.552, 5.45, 6.666], [3.599, 5.224, 3.882], [3.905, 3.932, 1.458], [7.444, 1.252, 2.269], [5.104, 9.581, 1.684], [7.809, 0.239, 6.131], [6.794, 5.649, 7.379], [3.509, 8.519, 6.091], [9.795, 8.818, 8.659], [5.605, 6.482, 5.118], [8.733, 3.741, 7.188]], "Si": [[7.982, 6.747, 1.822], [4.475, 5.378, 5.355], [6.259, 9.799, 5.798], [1.299, 1.862, 6.973], [2.383, 4.125, 0.867], [8.463, 8.596, 9.545]], "Ti": [[3.423, 9.125, 1.985], [4.239, 8.479, 7.718], [9.414, 1.294, 2.527]]}}, "structure_relaxed_by_dft": {"cubic_cell_side_angstrom": 10.006, "positions_angstrom": {"Al": [[2.599, 6.446, 2.925], [7.081, 4.017, 7.854], [5.557, 7.737, 3.822], [8.158, 2.101, 6.382], [5.282, 1.602, 8.276], [5.564, 3.52, 0.73], [4.218, 2.285, 5.736], [3.207, 6.799, 9.657], [7.353, 2.777, 3.194], [0.889, 7.906, 7.635], [4.444, 3.729, 3.282], [6.43, 0.503, 0.994], [3.004, 4.223, 7.803], [0.104, 4.699, 6.645], [1.429, 1.113, 0.028], [7.381, 7.233, 6.821], [9.391, 9.609, 5.513], [9.7, 6.626, 4.446], [6.457, 6.193, 9.212], [0.184, 4.164, 3.159], [2.227, 1.509, 3.987], [2.315, 8.534, 4.821]], "O": [[2.718, 5.036, 9.46], [5.973, 4.367, 9.262], [9.073, 6.039, 2.873], [7.459, 9.804, 9.799], [9.579, 0.035, 3.831], [3.827, 2.205, 3.853], [0.922, 8.855, 6.059], [1.592, 4.942, 2.086], [7.336, 5.776, 0.694], [4.068, 2.823, 7.587], [6.019, 3.628, 2.469], [1.421, 3.547, 7.203], [9.997, 0.786, 0.97], [2.904, 7.225, 1.31], [9.885, 1.463, 6.292], [6.846, 2.295, 7.685], [1.71, 2.822, 0.366], [8.602, 7.611, 5.522], [2.423, 9.843, 3.586], [8.789, 7.892, 1.009], [1.567, 1.095, 8.309], [0.421, 6.259, 7.259], [0.961, 2.474, 3.325], [2.487, 7.812, 8.448], [7.659, 7.482, 8.627], [2.606, 0.096, 0.8], [0.112, 4.884, 4.849], [3.77, 7.766, 3.531], [7.575, 2.614, 4.85], [2.435, 1.659, 5.787], [5.279, 0.993, 6.226], [6.098, 8.499, 6.828], [5.025, 3.837, 5.197], [4.519, 0.016, 8.488], [8.863, 3.275, 2.462], [1.363, 7.174, 4.024], [6.735, 7.253, 2.69], [5.603, 1.875, 0.109], [6.032, 9.313, 4.333], [4.86, 7.027, 9.097], [3.532, 5.439, 6.665], [3.577, 5.216, 3.877], [3.904, 3.933, 1.455], [7.445, 1.236, 2.27], [5.122, 9.526, 1.691], [7.819, 0.239, 6.136], [6.787, 5.665, 7.374], [3.511, 8.601, 6.105], [9.809, 8.814, 8.675], [5.56, 6.492, 5.102], [8.709, 3.768, 7.158]], "Si": [[7.97, 6.729, 1.829], [4.46, 5.371, 5.352], [6.27, 9.791, 5.805], [1.297, 1.863, 6.969], [2.383, 4.132, 0.864], [8.481, 8.585, 9.562]], "Ti": [[3.439, 9.127, 1.98], [4.246, 8.486, 7.709], [9.418, 1.285, 2.529]]}}, "run_times": ["a learned potential's quench at 7 K/ps in LAMMPS, 4 melts to a run, 4 runs (402 atoms): 3,470 to 3,536 s each on 4 vCPUs (AMD EPYC).", "a learned potential's quench of 6 small cells in LAMMPS (82 atoms): 202 s on 4 vCPUs (AMD EPYC).", "r²SCAN relaxation, 6 runs (82 atoms): 18 to 73 s each on 16 vCPUs (AMD EPYC, Intel Xeon).", "r²SCAN single point, 6 runs (82 atoms): 6 to 11 s each on 16 vCPUs (AMD EPYC, Intel Xeon).", "HSE06 single point, 6 runs (82 atoms): 11 to 30 s each on 16 vCPUs (AMD EPYC, Intel Xeon)."]}